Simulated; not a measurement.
{"material": "P4₂/mnm TaO₂(100) on I-42d AgAlTe₂(101)", "family": "metals on semiconductors and insulators", "design": {"substrate": "AgAlTe2", "film": "TaO2", "fit": 1}, "method": "One abrupt interface between two stoichiometric slabs in vacuum, at 0 K, with the film strained to the substrate. Indices are on the axes of each space group's standard setting. Each crystal was relaxed beforehand in r²SCAN+rVV10 in VASP. The learned potential PET-MAD ranked its faces and endings, and with D3 chose the arrangement, and but for magnetic metals and some other magnets set the film's thinning and inner displacements and each slab's far face, which DFT holds as they are. r²SCAN+rVV10 in our DFT code (PAW, 480 eV, dipole correction) relaxed up to 6 Å on each side of the interface, and the same atoms of each slab alone, for up to three pairs of endings. The values are those of the pair with the highest work of separation less the cost of its two cuts, which is the potential's less what the bare slabs gain in DFT. Band edges are those of the unstrained bulk crystals in HSE06, plus any spin–orbit shift from r²SCAN in VASP, lined up by the atoms' potentials in each slab's middle, and followed to the interface along any field there.", "check_against_measurements": {"summary": "The barriers were compared with published measurements on 249 pairs, whatever face was measured and with a pair's two barriers related by its measured gap, and were 0.45 eV off for electrons and 0.53 for holes (root mean square), with the largest misses on wide gaps. Their differences between two substrates under one metal beat predicting none, though for electrons only narrowly without the gaps of over 5 eV, but those between two metals on one substrate didn't: they were 0.44 eV off against 0.38, though 70% of those measured at 0.2 eV or more had the right sign. The works were compared with those of 62 pairs, mostly from liquid drops on ceramics or glass and then raised by 28% (the median by which the solid metals' calculated surface energies exceed their liquids' measured surface tensions), and were 0.76 J/m² too high on average, most of all on nitrides, SiC and diamond, and their differences were worse than predicting none (1.04 against 0.54 J/m²). The dipole is unchecked. Where two metals' barriers were calculated to differ by 0.65 eV or more, the measured difference was typically a third of that, so a ranking of metals is the calculation's, and may not hold in real contacts. The 25 electron barriers that were calculated at 0.6 eV or less, with 1.5 eV or more for holes, were 0.5 eV too low on average. About a fifth of the library was added after this comparison: most of its magnets, ordered alloys and semimetals, every crystal of over 24 atoms, and those with Pr, Nd or a noble gas. Eleven electron barriers with those metals, seven of them Cr's, were then 0.77 eV off, or 0.43 without Cr on BN, which was 2.2 eV too low. Three more were stopped unfinished.", "properties": {"electron barrier": {"bar": "missed, with an error in a change of substrate of 0.63 eV, against a bar of 0.40 and 1.31 for predicting no change", "least_change_taken_as_resolved": "0.65 eV"}, "hole barrier": {"bar": "missed, with an error in a change of substrate of 0.80 eV, against a bar of 0.40 and 1.71 for predicting no change", "least_change_taken_as_resolved": "0.8 eV"}}, "failed": {"a barrier's change between two metals on one substrate": "an error of 0.44 eV, against a bar of 0.40 and 0.38 for predicting no change", "work of separation": "an error in a change of 1.04 J/m², against a bar of 0.45 and 0.54 for predicting no change"}}, "known_limit": "Against measurements of liquid metals on crystals with a gap, this method's works of separation did worse than predicting no change. They are those of ideal, clean faces, and can be many times the measured ones, above all on diamond, SiC and nitrides. Our DFT code often warns that a k-mesh, which is shifted off Γ, lacks the crystal's symmetry. For 107 bulk crystals with that warning, the HSE06 gaps were within 0.1 eV of VASP's. Its effect on the slabs is untested.", "warnings": ["Nothing tests how far the two crystals would react in time, or whether this interface could be grown. Other faces, endings or oxygen contents can give very different values."], "caution": "Some of these results are doubtful; see the notes after them.", "substrate": {"formula": "AgAlTe2", "space_group": "I-42d", "lattice_lengths_A": [6.338, 6.338, 12.03], "face": "(101)", "cells_in_the_ending": 1, "outer_planes_before_relaxing": "Te, Al at 0.6 Å, Te at 1.3 Å, Al at 2.0 Å", "on_the_relaxed_bare_face": "each element's outermost atom lies at a depth of 0.0 Å for Te, 1.3 Å for Al and 3.2 Å for Ag", "hse06_gap_eV": 1.96, "r2scan_rvv10_gap_without_spin_orbit_coupling_eV": 1.71, "spin_orbit_coupling_included": true, "bare_ionisation_energy_eV": 5.54, "bare_electron_affinity_eV": 3.58}, "film": {"formula": "TaO2", "space_group": "P4_2/mnm", "lattice_lengths_A": [4.948, 4.948, 2.853], "face": "(100)", "cells_in_the_ending": 1, "outer_planes_before_relaxing": "O, Ta at 1.1 Å, O at 2.1 Å, O at 2.5 Å", "on_the_relaxed_bare_face": "each element's outermost atom lies at a depth of 0.0 Å for O and 1.1 Å for Ta", "note": "The lattice lengths are the unstrained crystal's, and the bare levels the strained film's.", "bare_work_function_eV": 4.28}, "fit": "6 cells of TaO₂(100) on 2 of AgAlTe₂(101), with [01-2] along [11-1], in 86.2 Å² and 154 atoms; the film is strained by +2.4% and −0.7% in the plane and −1.1% along its normal", "values": {"electron_barrier_eV": 1.07, "hole_barrier_eV": 0.89, "work_of_separation_J_per_m2": 0.58, "shortest_distance_across_A": 1.81, "interface_dipole_eV": -0.37}, "standard_errors": {}, "definitions": {"electron_barrier_eV": "The substrate's conduction edge less the Fermi level.", "hole_barrier_eV": "The Fermi level less the substrate's valence edge.", "work_of_separation_J_per_m2": "The energy to part the interface into two relaxed slabs, with the film still strained.", "shortest_distance_across_A": "The shortest distance between an atom of the substrate and one of the film.", "interface_dipole_eV": "How far joining raises the film's levels against the substrate's, from where a common vacuum level puts them."}, "search": ["the learned potential PET-MAD, with D3's dispersion, relaxed 32 placings of 2 pairs of endings, and has a work of separation of 0.54 J/m² for this one", "AgAlTe₂ ends, before relaxing and in one cell of its face, in Te, Al at 0.6 Å, Te at 1.3 Å, Al at 2.0 Å", "TaO₂ ends, before relaxing and in one cell of its face, in O, Ta at 1.1 Å, O at 2.1 Å, O at 2.5 Å"], "other_endings": ["in the same DFT with AgAlTe₂ ending in Ag, Te at 0.7 Å, Ag at 1.4 Å, Te at 2.2 Å, which ranks 0.22 J/m² behind: electron barrier 0.40 eV, hole barrier 1.56 eV, dipole +0.41 eV and work of separation 0.36 J/m², with a bare ionisation energy of 5.44 eV for AgAlTe₂ and O–Ag nearest across (its joined cell's furthest atom, of Ag, moved 2.18 Å; less sure, for a rearranged joined cell and a rearranged bare slab)"], "bonding": "shortest distance across 1.81 Å (O–Al, the film's atom first); contacts within 1.17 times their covalent radii and 0.7 Å of both atoms' shortest: O–Al 2.3 per nm² at 1.81 Å, Ta–Te 3.5 per nm² at 2.92–3.50 Å", "structure": {"cell_A": [[-3.169, 6.799, 0.0], [-9.507, -6.799, 0.0], [0.0, 0.0, 48.0]], "symbols": "Ag Te Ag Te Al Te Al Te Ag Te Ag Te Al Te Al Te Ag Te Ag Te Al Te Al Te Ag Te Ag Te Al Te Al Te Ag Te Ag Te Al Te Al Te Ag Te Ag Te Al Te Al Te Ag Te Ag Te Al Te Al Te Ag Te Ag Te Al Te Al Te O Ta O O Ta O O Ta O O Ta O O Ta O O Ta O O Ta O O Ta O O Ta O O Ta O O Ta O O Ta O O Ta O O Ta O O Ta O O Ta O O Ta O O Ta O O Ta O O Ta O O Ta O O Ta O O Ta O O Ta O O Ta O O Ta O O Ta O O Ta O O Ta O O Ta O", "substrate_atoms": 64, "positions_from_the_learned_potential_A": [[-9.74, -4.37, 7.59], [-2.22, 3.92, 6.77], [-9.89, -1.52, 8.24], [-4.59, 1.1, 8.7], [-3.08, 3.26, 9.12], [-7.75, -1.51, 9.94], [-9.49, -6.19, 10.62], [-1.57, 2.61, 11.19], [-9.51, -2.06, 12.02], [-4.88, 0.01, 12.72], [-3.17, 2.07, 13.42], [-7.92, -2.6, 14.24], [-3.17, 6.21, 14.82], [-1.46, 1.48, 15.53], [-9.51, -3.25, 16.23], [-11.09, -1.24, 16.81], [-3.17, 0.89, 17.63], [-4.88, 2.96, 18.33], [-3.17, 5.03, 19.03], [-1.58, 0.36, 19.84], [-9.51, -4.43, 20.43], [-10.96, -2.36, 21.13], [-9.51, -0.29, 21.83], [-4.75, 1.72, 22.42], [-3.05, 3.76, 23.33], [-8.2, -0.93, 23.96], [-9.45, -5.49, 24.79], [-11.09, -3.37, 25.71], [-9.66, -1.17, 26.14], [-4.59, 0.33, 26.5], [-3.31, 2.36, 27.37], [-7.54, -1.29, 27.72], [-6.57, 2.42, 7.59], [-5.39, -2.88, 6.77], [-3.55, -1.52, 8.24], [-10.93, 1.1, 8.7], [-6.25, -3.53, 9.12], [-4.58, 5.29, 9.94], [-6.32, 0.61, 10.62], [-7.91, 2.61, 11.19], [-3.17, -2.06, 12.02], [-11.22, 0.01, 12.72], [-9.51, 2.07, 13.42], [-4.75, 4.2, 14.24], [-6.34, -0.59, 14.82], [-7.79, 1.48, 15.53], [-6.34, 3.55, 16.23], [-4.75, -1.24, 16.81], [-9.51, 0.89, 17.63], [-8.05, -3.84, 18.33], [-6.34, -1.77, 19.03], [-7.92, 0.36, 19.84], [-6.34, 2.37, 20.43], [-4.62, -2.36, 21.13], [-3.17, -0.29, 21.83], [-7.92, -5.08, 22.42], [-6.43, -2.9, 23.18], [-1.55, -0.86, 23.9], [-6.37, 1.02, 24.53], [-7.89, 3.24, 25.23], [-3.07, -1.64, 25.86], [-10.97, 0.91, 27.06], [-6.31, -3.72, 27.26], [-5.15, 4.19, 28.08], [-10.25, -0.85, 41.23], [-9.08, -1.78, 39.99], [-8.79, 2.17, 39.25], [-8.47, -0.54, 38.69], [-9.34, 1.06, 37.62], [-7.56, 1.54, 36.64], [-9.96, -0.2, 36.25], [-9.07, -1.75, 35.18], [-8.72, 2.31, 34.17], [-8.41, -0.58, 33.76], [-9.2, 0.99, 32.74], [-7.57, 1.57, 31.59], [-9.9, -0.16, 31.12], [-8.89, -1.94, 30.2], [-5.44, -3.76, 28.87], [-5.5, 2.55, 41.23], [-4.33, 1.62, 39.99], [-4.04, 5.57, 39.25], [-3.72, 2.86, 38.69], [-4.59, 4.46, 37.62], [-2.81, 4.94, 36.64], [-5.2, 3.2, 36.25], [-4.32, 1.65, 35.18], [-3.95, 5.78, 34.1], [-3.71, 3.01, 33.78], [-4.7, 4.54, 32.7], [-2.86, 4.92, 31.69], [-5.27, 3.2, 31.26], [-4.31, 1.64, 30.38], [-0.46, -0.17, 29.26], [-0.22, 0.28, 41.23], [-11.73, -0.65, 39.99], [-8.27, -3.49, 39.25], [-11.11, 0.6, 38.69], [-8.82, -4.61, 37.62], [-7.03, -4.12, 36.64], [-9.43, -5.87, 36.25], [-11.71, -0.62, 35.18], [-8.17, -3.34, 34.21], [-11.04, 0.68, 33.75], [-8.92, -4.52, 32.81], [-7.01, -4.2, 31.9], [-9.34, -5.87, 31.43], [-11.7, -0.66, 30.39], [-8.27, -3.7, 29.7], [-4.97, -3.12, 41.23], [-6.97, 2.75, 39.99], [-3.51, -0.09, 39.25], [-6.36, 3.99, 38.69], [-4.06, -1.21, 37.62], [-2.28, -0.73, 36.64], [-4.67, -2.47, 36.25], [-6.96, 2.78, 35.18], [-3.42, 0.11, 34.12], [-6.36, 4.03, 33.79], [-3.95, -1.21, 32.7], [-2.24, -0.66, 31.57], [-4.58, -2.34, 31.12], [-7.07, 2.83, 30.15], [-2.85, 1.58, 28.96], [-2.86, 1.41, 41.23], [-1.69, 0.48, 39.99], [-10.91, -2.36, 39.25], [-1.08, 1.73, 38.69], [-1.95, 3.33, 37.62], [-9.67, -2.99, 36.64], [-2.56, 2.06, 36.25], [-1.68, 0.51, 35.18], [-10.85, -2.14, 34.19], [-1.09, 1.84, 33.88], [-1.84, 3.37, 32.79], [-9.66, -2.87, 31.78], [-2.67, 2.3, 31.37], [-1.68, 0.8, 30.42], [-10.69, -1.87, 29.36], [-7.61, -1.98, 41.23], [-6.44, -2.92, 39.99], [-6.15, 1.04, 39.25], [-5.83, -1.67, 38.69], [-6.7, -0.07, 37.62], [-4.92, 0.41, 36.64], [-7.32, -1.33, 36.25], [-6.43, -2.89, 35.18], [-6.06, 1.21, 34.14], [-5.77, -1.6, 33.71], [-6.74, 0.01, 32.7], [-4.89, 0.35, 31.72], [-7.24, -1.33, 31.28], [-6.5, -3.07, 30.47], [-5.99, 1.37, 29.49]], "relaxed_positions_A": [[-9.74, -4.37, 7.59], [-2.22, 3.92, 6.77], [-9.89, -1.52, 8.24], [-4.59, 1.1, 8.7], [-3.08, 3.26, 9.12], [-7.75, -1.51, 9.94], [-9.49, -6.19, 10.62], [-1.57, 2.61, 11.19], [-9.51, -2.06, 12.02], [-4.88, 0.01, 12.72], [-3.17, 2.07, 13.42], [-7.92, -2.6, 14.24], [-3.17, 6.21, 14.82], [-1.46, 1.48, 15.53], [-9.51, -3.25, 16.23], [-11.09, -1.24, 16.81], [-3.17, 0.89, 17.63], [-4.88, 2.96, 18.33], [-3.17, 5.03, 19.03], [-1.58, 0.36, 19.84], [-9.51, -4.43, 20.43], [-10.96, -2.36, 21.13], [-9.51, -0.29, 21.83], [-4.75, 1.72, 22.42], [-3.03, 3.74, 23.33], [-8.22, -0.94, 23.96], [-9.45, -5.51, 24.79], [-11.09, -3.38, 25.73], [-9.66, -1.18, 26.16], [-4.61, 0.35, 26.49], [-3.34, 2.38, 27.4], [-7.52, -1.3, 27.7], [-6.57, 2.42, 7.59], [-5.39, -2.88, 6.77], [-3.55, -1.52, 8.24], [-10.93, 1.1, 8.7], [-6.25, -3.53, 9.12], [-4.58, 5.29, 9.94], [-6.32, 0.61, 10.62], [-7.91, 2.61, 11.19], [-3.17, -2.06, 12.02], [-11.22, 0.01, 12.72], [-9.51, 2.07, 13.42], [-4.75, 4.2, 14.24], [-6.34, -0.59, 14.82], [-7.79, 1.48, 15.53], [-6.34, 3.55, 16.23], [-4.75, -1.24, 16.81], [-9.51, 0.89, 17.63], [-8.05, -3.84, 18.33], [-6.34, -1.77, 19.03], [-7.92, 0.36, 19.84], [-6.34, 2.37, 20.43], [-4.62, -2.36, 21.13], [-3.17, -0.29, 21.83], [-7.92, -5.08, 22.42], [-6.42, -2.9, 23.18], [-1.55, -0.87, 23.88], [-6.38, 1.02, 24.52], [-7.91, 3.23, 25.24], [-3.1, -1.62, 25.85], [-10.98, 0.91, 27.09], [-6.28, -3.74, 27.31], [-5.18, 4.21, 28.06], [-10.22, -0.85, 41.26], [-9.05, -1.78, 40.02], [-8.76, 2.18, 39.29], [-8.44, -0.53, 38.73], [-9.31, 1.06, 37.66], [-7.53, 1.54, 36.67], [-9.92, -0.2, 36.28], [-9.04, -1.75, 35.22], [-8.69, 2.31, 34.21], [-8.4, -0.61, 33.77], [-9.17, 1.0, 32.78], [-7.52, 1.57, 31.63], [-9.86, -0.12, 31.14], [-8.9, -1.94, 30.19], [-5.4, -3.8, 28.89], [-5.47, 2.55, 41.26], [-4.3, 1.62, 40.02], [-4.01, 5.58, 39.29], [-3.69, 2.86, 38.73], [-4.56, 4.46, 37.66], [-2.78, 4.94, 36.67], [-5.17, 3.2, 36.28], [-4.28, 1.65, 35.22], [-3.93, 5.77, 34.16], [-3.7, 2.97, 33.81], [-4.64, 4.52, 32.75], [-2.81, 4.95, 31.73], [-5.21, 3.22, 31.26], [-4.32, 1.61, 30.45], [-0.44, -0.26, 29.32], [-0.19, 0.28, 41.26], [-11.69, -0.65, 40.02], [-8.23, -3.49, 39.29], [-11.08, 0.6, 38.73], [-8.78, -4.6, 37.66], [-7.0, -4.12, 36.67], [-9.4, -5.86, 36.28], [-11.68, -0.62, 35.22], [-8.12, -3.37, 34.26], [-11.04, 0.65, 33.76], [-8.89, -4.5, 32.84], [-6.98, -4.19, 31.9], [-9.4, -5.79, 31.38], [-11.66, -0.63, 30.45], [-8.2, -3.61, 29.69], [-4.94, -3.11, 41.26], [-6.94, 2.75, 40.02], [-3.48, -0.09, 39.29], [-6.33, 4.0, 38.73], [-4.03, -1.2, 37.66], [-2.25, -0.72, 36.67], [-4.64, -2.46, 36.28], [-6.93, 2.78, 35.22], [-3.39, 0.12, 34.13], [-6.32, 3.99, 33.8], [-3.9, -1.23, 32.75], [-2.22, -0.7, 31.58], [-4.55, -2.32, 31.12], [-7.0, 2.83, 30.19], [-2.87, 1.59, 28.96], [-2.83, 1.42, 41.26], [-1.66, 0.49, 40.02], [-10.87, -2.36, 39.29], [-1.05, 1.73, 38.73], [-1.92, 3.33, 37.66], [-9.64, -2.99, 36.67], [-2.53, 2.07, 36.28], [-1.64, 0.52, 35.22], [-10.87, -2.14, 34.24], [-1.07, 1.8, 33.88], [-1.78, 3.37, 32.83], [-9.63, -2.89, 31.77], [-2.58, 2.29, 31.38], [-1.72, 0.75, 30.41], [-10.65, -1.85, 29.38], [-7.58, -1.98, 41.26], [-6.41, -2.91, 40.02], [-6.12, 1.04, 39.29], [-5.8, -1.67, 38.73], [-6.67, -0.07, 37.66], [-4.89, 0.41, 36.67], [-7.28, -1.33, 36.28], [-6.4, -2.88, 35.22], [-6.03, 1.18, 34.2], [-5.75, -1.64, 33.73], [-6.73, -0.0, 32.75], [-4.86, 0.34, 31.78], [-7.23, -1.33, 31.24], [-6.41, -3.07, 30.51], [-5.96, 1.32, 29.48]], "largest_force_eV_per_A": 0.089}, "notes_on_the_results": {"warnings": ["The joined cell has rearranged, moving an atom of O in TaO₂ by 1.6 Å, and another search could end elsewhere."]}, "run_times": ["structure search with the learned potential PET-MAD and D3 (154 atoms): 277 s on 16 vCPUs (Intel Xeon).", "r²SCAN+rVV10 potentials and edges of a bulk crystal in our DFT code (8 atoms): 5 s on 16 vCPUs (AMD EPYC).", "HSE06 band edges of a bulk crystal in our DFT code (8 atoms): 17 s on 16 vCPUs (AMD EPYC).", "r²SCAN+rVV10 relaxation of a slab in our DFT code, 7 runs (64 to 154 atoms): 29 to 1,318 s each on 16 vCPUs (AMD EPYC, Intel Xeon).", "r²SCAN+rVV10 single point of a slab in our DFT code, 5 runs (64 to 154 atoms): 67 to 770 s each on 16 vCPUs (AMD EPYC, Intel Xeon)."]}